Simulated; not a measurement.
{"formula": "SrGdAl3O7", "space_group": "Cmm2", "property": "effective masses", "method": {"name": "r²SCAN without spin–orbit coupling or phonons, as the bare bands' conductivity masses, averaged over each edge's carriers at 300 K", "program": "The DFT code and BoltzTraP2 26.3.1"}, "notes": ["A carrier's mass is the harmonic mean over directions.", "The distance to the next band is the least at one k-point, among the states within 0.1 eV of the edge.", "Spin–orbit coupling on its heavy atoms can change the masses markedly.", "The moments are held in their order, which a real crystal may have lost at 300 K. Another order, even of nearly the same energy, can halve or double a heavy mass.", "Values are capped at 50 mₑ. A heavier mass is only rough, and the interpolation's noise can make it far too light.", "Coordinates of k are in the reciprocal axes of the conventional cell.", "The remaining notes are on the crystal's structure and ground state.", "The gap in r²SCAN is typically 20 to 30% too narrow, by our tests.", "r²SCAN can choose the wrong magnetic order, or give one to a crystal that really has none."], "caution": "Some of these results are doubtful; see the notes after them.", "structure": {"cell": {"a": 10.979, "b": 11.11, "c": 5.143}, "sites": [["Sr", "4e", 0, 0.1612, 0], ["Gd", "4d", 0.3395, 0, 0.0239], ["Al", "4c", 0.25, 0.25, 0.5025], ["Al", "4d", 0.1481, 0, 0.4699], ["Al", "4e", 0, 0.3594, 0.5489], ["O", "2a", 0, 0, 0.3545], ["O", "2b", 0, 0.5, 0.7067], ["O", "4d", 0.159, 0, 0.8043], ["O", "4e", 0, 0.3724, 0.2116], ["O", "8f", 0.1258, 0.2905, 0.6956], ["O", "8f", 0.2185, 0.1226, 0.307]], "relaxed_in": "r²SCAN", "starting_structure": "a guess, made by putting other elements into another crystal's structure, and relaxing or resizing it with learned potentials"}, "values": {"electron_mass_mₑ": "over 50", "electron_masses_by_direction_mₑ": {"along c": "over 50", "along b": "over 50", "along a": "over 50"}, "electron_density_of_states_mass_mₑ": 36, "effective_density_of_conduction_states_at_300_K_per_cm3": 5.3e+21, "conduction_bottom_at": "zone-boundary point k = (0, 0, 0.5)", "distance_to_the_next_conduction_band_of_its_spin_eV": 0.0, "hole_mass_mₑ": 7.0, "hole_masses_by_direction_mₑ": {"along c": 3.2, "along b": 10, "along a": "over 50"}, "hole_density_of_states_mass_mₑ": 8.1, "effective_density_of_valence_states_at_300_K_per_cm3": 5.8e+20, "valence_top_at": "near k = (0.68, 0, 0.5)", "distance_to_the_next_valence_band_of_its_spin_eV": 0.05}, "ground_state": {"method": "r²SCAN", "program": "dft", "energy_above_hull_meV_per_atom": 11, "magnetic_order": "antiferromagnetic", "kind_of_order_is_decided_in_this_method": false}, "notes_on_the_results": {"notes": ["The conduction band comes within 0.02 eV of its bottom at a point near k = (0.68, 0, 0.5) too.", "Electrons, whose edge lies at the zone-boundary point k = (0, 0, 0.5): 99 mₑ along c, 2000 along b and 4700 along a, with a harmonic mean of 280. Their band comes within 0.02 eV of that edge at a point near k = (0.68, 0, 0.5), where the gap counts as direct. Their density-of-states mass, with all bands and valleys, is 35.5 mₑ. At the edge's own wavevector, the next band of its spin lies 0.04 eV higher. Among the states within 0.1 eV of the edge, that vertical distance falls to zero.", "Holes, whose edge lies at a point near k = (0.68, 0, 0.5): 3.17 mₑ along c, 10.1 along b and 63 along a, with a harmonic mean of 6.97. Their density-of-states mass, with all bands and valleys, is 8.09 mₑ. At the edge's own wavevector, the next band of its spin lies 0.18 eV lower. Among the states within 0.1 eV of the edge, that vertical distance falls to about 0.05 eV.", "HSE06 puts the conduction bottom at Γ, so the electrons' masses may differ from these.", "The conduction bottom is probably gadolinium's empty 4f level, as it chiefly was in 161 of the 162 similar crystals with such heavy electrons whose edges we analysed. The electrons' masses then depend strongly on where that level falls, and in one repeat a second code's was nearly three times as heavy.", "The remaining notes are on the crystal's structure and ground state.", "The magnetic order is undecided, since the lowest states are too close to rank with confidence."], "on_the_method": {"known_error": "We have no test on magnets or on bands as narrow as its electrons' and holes', whose masses depend strongly on the functional, and whose real carriers often hop as small polarons."}}, "run_times": {"this_property": ["r²SCAN single point with band energies, 6 runs (24 atoms, 128 k-points, spin-polarised): from 17 s (bands at 2 k-points) to 2.8 min (bands at 320 k-points) on 16 vCPUs, summing to 8.8 min.", "BoltzTraP2, band interpolation and Boltzmann transport (24 atoms, 28 bands, 320 irreducible k-points): 11 s on 4 vCPUs (AMD EPYC).", "Together these used 2.4 vCPU-hours."]}}